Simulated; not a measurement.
{"subject": "Diffusion of As in place of Si, with one Si vacancy, at charge 0, along the Σ13 (510)[001] symmetric tilt boundary of Si (diamond)", "series": ["Vacancies, alone or with a guest, diffusing along the Σ13 (510)[001] symmetric tilt boundary of Si (diamond), in which the moving element or its charge changes", "Diffusion of As in place of Si, with one Si vacancy, at charge 0, along grain boundaries of Si (diamond), in which the boundary changes"], "method": "Plane-wave PAW r²SCAN, at a cutoff of 390 eV, with no spin–orbit coupling, zero-point energy, tunnelling or entropy. The periodic cell has 232 sites and one defect, 10.9 Å from its images. Its size is fixed, as are the atoms at its second boundary, 15.7 Å away. The perfect crystal's cell has 216 sites, and meshes that are about as dense. A learned potential proposed the defect's forms and the hops between them, some of several atoms at once, within about 4.5 Å of the boundary. An optimiser of ours then relaxed on r²SCAN's forces the forms that might be lowest, and the forms and saddles of the lowest routes, aiming at 0.03 eV/Å, on 4 k-points and with a Gaussian smearing of 0.01 eV. It passed by those of the host's hops that the potential, corrected by the case's DFT results, put about 0.3 eV or more under their route's top. For some lesser hop it found only a path that stays under the route's top, and no saddle. Hops in which atoms pass from site to site in a ring round the cell were left out. Each relaxed hop was traced from end to end, in steps that move no atom by more than about 0.7 Å, so a short one may have no points but its ends and its top. No frequencies were calculated. Each energy is a single point on 4 k-points, with a search for lower electronic states, extrapolated from a smearing of 0.01 eV. In the hybrids that search is the program's lighter one. The other methods are such single points on r²SCAN's deciding structures, on 4 k-points, scaled to their own volume of Si: HSE06 (300 eV, lengths × 0.999), DD-PBE0 (300 eV, lengths × 1.0024) and PBEsol (300 eV, lengths × 0.9978). Lengths, charges and moments are r²SCAN's. DD-PBE0 is a dielectric-dependent hybrid, whose share of exact exchange, 0.085, is one over r²SCAN's electronic permittivity of the host. Levels are means over the k-points, counted from the perfect crystal's valence edge. One with little share near the defect is the host's. A route is a chain of hops that carries As on without end, at least partly along the named direction, and its migration barrier is its highest point over that defect's lowest form. A guest and its vacancy or extra atom travel together, within about half the cell's width, so routes on which they part are left out. Each migration barrier counts from the lowest state in its own cell, so where the boundary binds the mover it can have a higher one than the crystal and still carry more.", "known_errors": "In random cases with a gap, a second search, twice as hard and on another potential, changed the easiest direction's value by 0.14 eV on average (10% of the mean value), and by over 0.1 eV in 2 of 12, and the other direction's by 0.05 eV on average (3% of the mean value), and by over 0.1 eV in 1 of 10. In tests, mostly of metals' grain boundaries, a new search in a cell of about twice the area changed the easiest direction's value by 0.15 eV on average (8% of the mean value), and by over 0.1 eV in 7 of 12, and the other direction's by 0.13 eV on average (6% of the mean value), and by over 0.1 eV in 3 of 11. One ordered boundary or interface at 0 K isn't a real one, which is more disordered and has many routes.", "lab_check": "Too few measurements could be compared to pass or fail our migration barriers in semiconductors. The mean error of r²SCAN was 1.39 eV for 5 activation energies of guests in polycrystalline Si, two of them of one guest (51% of their size, with 4 of ours too low). A dopant's measured one includes the cost of forming the defect that carries it, which a migration barrier doesn't. Counted instead from the dopant on its site, as we did only afterwards, As's two values are 30 and 33% too low.", "clean_boundary": {"method": "r²SCAN", "crystal": "diamond", "sigma": 13, "disorientation_deg": 22.62, "energy_J_m2": 0.705, "excess_volume_A": 0.25, "work_of_separation_J_m2": 2.79, "roomiest_hole_radius_A": 2.68, "roomiest_hole_radius_in_the_bulk_A": 2.36, "repeat_in_coincidence_cells": 1, "found_by": "A search of 2,244 trials on interatomic potentials, ranked by the learned PET-MAD, varied the grains' slide, the boundary's number of atoms and its repeat, at the crystal's composition. r²SCAN relaxed the lowest candidates, and this is the lowest of those that ended soundly, or the simplest that ties with it. Another form lies within 3% of its energy.", "parted_faces": "That work of separation is to the faces that its cut leaves. "}, "gap_of_the_perfect_crystal_eV": {"r²SCAN": 0.77, "HSE06": 1.13, "DD-PBE0": 0.99, "PBEsol": 0.47}, "doubts": ["Some of these results are doubtful; see the notes after them."], "in_the_perfect_crystal": [{"defect": "As in place of Si, with one Si vacancy", "searched": {"PET-MAD": {"starts": 13, "forms": 4, "paths": 10}, "r²SCAN": {"forms": 3, "paths": 3, "further_tops_looked_at": 8}}, "forms": [{"form": "A", "As": {"neighbours_A": {"Si": [2.4, 2.4, 2.41]}, "next_atom_beyond_those_A": 3.55, "Voronoi_volume_A3": 24.2, "from_the_nearest_Si_site_A": 0.16, "Bader_charge_e": -0.92, "moment_muB": 0.02}, "emptiest_Si_site_before_it_was_emptied": {"neighbours_A": {"Si": [2.36, 2.36, 2.36, 2.36]}, "next_atom_beyond_those_A": 3.85, "Voronoi_volume_A3": 20.2}, "nearest_atom_to_that_site_now_A": 2.03, "As_to_that_A": 2.2, "levels": {"r²SCAN": {"highest_filled": {"eV": 0.03, "share_near_the_defect": 0.31}, "lowest_empty": {"eV": 0.67, "share_near_the_defect": 0.38}, "cell_moment_muB": 1.0}, "HSE06": {"highest_filled": {"eV": 0.08, "share_near_the_defect": 0.34}, "lowest_empty": {"eV": 1.01, "share_near_the_defect": 0.39}, "cell_moment_muB": 1.0}}, "over_the_lowest_form_eV": {"r²SCAN": 0.0}}, {"form": "B", "As": {"neighbours_A": {"Si": [2.4, 2.41, 2.42, 2.42]}, "next_atom_beyond_those_A": 3.72, "Voronoi_volume_A3": 21.1, "from_the_nearest_Si_site_A": 0.06, "Bader_charge_e": -1.19, "moment_muB": 0.0}, "emptiest_Si_site_before_it_was_emptied": {"neighbours_A": {"Si": [2.36, 2.36, 2.36, 2.36]}, "next_atom_beyond_those_A": 3.85, "Voronoi_volume_A3": 20.2}, "nearest_atom_to_that_site_now_A": 1.93, "As_to_that_A": 3.87, "levels": {"r²SCAN": {"highest_filled": {"eV": 0.18, "share_near_the_defect": 0.41}, "lowest_empty": {"eV": 0.69, "share_near_the_defect": 0.36}, "cell_moment_muB": 1.0}}, "over_the_lowest_form_eV": {"r²SCAN": 1.01}}, {"form": "C", "As": {"neighbours_A": {"Si": [2.42, 2.42, 2.43, 2.43]}, "next_atom_beyond_those_A": 3.84, "Voronoi_volume_A3": 21.4, "from_the_nearest_Si_site_A": 0.02, "Bader_charge_e": -1.21, "moment_muB": 0.0}, "emptiest_Si_site_before_it_was_emptied": {"neighbours_A": {"Si": [2.36, 2.36, 2.36, 2.36]}, "next_atom_beyond_those_A": 3.85, "Voronoi_volume_A3": 20.2}, "nearest_atom_to_that_site_now_A": 2.11, "As_to_that_A": 4.5, "levels": {"r²SCAN": {"highest_filled": {"eV": 0.19, "share_near_the_defect": 0.37}, "lowest_empty": {"eV": 0.77, "share_near_the_defect": 0.38}, "cell_moment_muB": 3.0}}, "over_the_lowest_form_eV": {"r²SCAN": 1.04}}], "main_hops": [{"hop": 1, "between_forms": ["A", "A"], "atoms_that_move_A": [["As", 2.04]], "As_at_the_top": {"neighbours_A": {"Si": [2.78, 2.79, 2.83, 2.83, 2.86, 2.86]}, "next_atom_beyond_those_A": 3.99, "Voronoi_volume_A3": 22.7, "Bader_charge_e": -0.28, "moment_muB": -0.02}, "levels": {"r²SCAN": {"highest_filled": {"eV": 0.05, "share_near_the_defect": 0.31}, "lowest_empty": {"eV": 0.41, "share_near_the_defect": 0.45}, "cell_moment_muB": -1.0}}, "top_over_its_two_ends_eV": {"r²SCAN": [1.08, 1.08]}, "top_over_the_lowest_form_eV": {"r²SCAN": 1.08}}, {"hop": 2, "between_forms": ["B", "A"], "atoms_that_move_A": [["Si", 1.73]], "Si_at_the_top": {"neighbours_A": {"Si": [2.42, 2.51], "As": [2.45]}, "next_atom_beyond_those_A": 2.98, "Voronoi_volume_A3": 22.0, "Bader_charge_e": 0.27, "moment_muB": -0.0}, "levels": {"r²SCAN": {"highest_filled": {"eV": 0.42, "share_near_the_defect": 0.45}, "lowest_empty": {"eV": 0.64, "share_near_the_defect": 0.46}}, "HSE06": {"highest_filled": {"eV": 0.36, "share_near_the_defect": 0.44}, "lowest_empty": {"eV": 0.83, "share_near_the_defect": 0.49}, "cell_moment_muB": 1.0}}, "top_over_its_two_ends_eV": {"r²SCAN": [0.12, 1.13]}, "top_over_the_lowest_form_eV": {"r²SCAN": 1.13}}, {"hop": 3, "between_forms": ["B", "C"], "atoms_that_move_A": [["Si", 1.69]], "Si_at_the_top": {"neighbours_A": {"Si": [2.4, 2.45, 2.46]}, "next_atom_beyond_those_A": 3.09, "Voronoi_volume_A3": 21.7, "Bader_charge_e": 0.15, "moment_muB": -0.09}, "levels": {"r²SCAN": {"highest_filled": {"eV": 0.22, "share_near_the_defect": 0.46}, "lowest_empty": {"eV": 0.71, "share_near_the_defect": 0.48}, "cell_moment_muB": -1.0}, "HSE06": {"highest_filled": {"eV": 0.31, "share_near_the_defect": 0.49}, "lowest_empty": {"eV": 1.03, "share_near_the_defect": 0.5}, "cell_moment_muB": 1.0}}, "top_over_its_two_ends_eV": {"r²SCAN": [0.13, 0.09]}, "top_over_the_lowest_form_eV": {"r²SCAN": 1.14}}], "lowest_route_in_any_direction": {"hops_in_a_repeat": 18, "repeat_A": 3.85, "highest_hop": 3, "migration_barrier_eV": {"r²SCAN": 1.14, "HSE06": 1.17, "DD-PBE0": 1.11, "PBEsol": 0.97}}}], "at_the_boundary": [{"defect": "As in place of Si, with one Si vacancy", "searched": {"PET-MAD": {"starts": 328, "forms": 277, "paths": 352}, "r²SCAN": {"forms": 51, "paths": 27, "further_tops_looked_at": 14}}, "forms": [{"form": "A", "As": {"height_A": 1.61, "neighbours_A": {"Si": [2.36, 2.46, 2.47]}, "next_atom_beyond_those_A": 3.4, "Voronoi_volume_A3": 25.0, "from_the_nearest_Si_site_A": 0.21, "moment_muB": 0.01}, "emptiest_Si_site_before_it_was_emptied": {"height_A": 0.94, "neighbours_A": {"Si": [2.31, 2.34, 2.36, 2.39]}, "next_atom_beyond_those_A": 3.5, "Voronoi_volume_A3": 20.3}, "nearest_atom_to_that_site_now_A": 1.89, "As_to_that_A": 2.2, "levels": {"r²SCAN": {"highest_filled": {"eV": -0.09, "share_near_the_defect": 0.38}, "lowest_empty": {"eV": 0.66, "share_near_the_defect": 0.35}, "cell_moment_muB": 1.0}, "HSE06": {"highest_filled": {"eV": -0.01, "share_near_the_defect": 0.4}, "lowest_empty": {"eV": 0.98, "share_near_the_defect": 0.37}, "cell_moment_muB": 1.0}}, "over_the_lowest_form_eV": {"r²SCAN": 0.0}}, {"form": "B", "As": {"height_A": 1.04, "neighbours_A": {"Si": [2.39, 2.45, 2.45]}, "next_atom_beyond_those_A": 3.66, "Voronoi_volume_A3": 27.4, "from_the_nearest_Si_site_A": 0.11, "moment_muB": 0.01}, "emptiest_Si_site_before_it_was_emptied": {"height_A": 0.29, "neighbours_A": {"Si": [2.34, 2.34, 2.41, 2.48]}, "next_atom_beyond_those_A": 3.51, "Voronoi_volume_A3": 20.8}, "nearest_atom_to_that_site_now_A": 1.97, "As_to_that_A": 2.53, "levels": {"r²SCAN": {"highest_filled": {"eV": -0.19, "share_near_the_defect": 0.4}, "lowest_empty": {"eV": 0.73, "share_near_the_defect": 0.38}, "cell_moment_muB": 1.0}, "HSE06": {"highest_filled": {"eV": -0.14, "share_near_the_defect": 0.42}, "lowest_empty": {"eV": 1.05, "share_near_the_defect": 0.4}, "cell_moment_muB": 1.0}}, "over_the_lowest_form_eV": {"r²SCAN": 0.02}}, {"form": "C", "As": {"height_A": 0.67, "neighbours_A": {"Si": [2.41, 2.41, 2.45]}, "next_atom_beyond_those_A": 3.31, "Voronoi_volume_A3": 25.7, "from_the_nearest_Si_site_A": 0.16, "moment_muB": -0.0}, "emptiest_Si_site_before_it_was_emptied": {"height_A": 0.94, "neighbours_A": {"Si": [2.31, 2.34, 2.36, 2.39]}, "next_atom_beyond_those_A": 3.5, "Voronoi_volume_A3": 20.3}, "nearest_atom_to_that_site_now_A": 1.41, "As_to_that_A": 3.78, "host_atoms_well_off_their_sites": 1, "levels": {"r²SCAN": {"highest_filled": {"eV": -0.11, "share_near_the_defect": 0.37}, "lowest_empty": {"eV": 0.68, "share_near_the_defect": 0.34}, "cell_moment_muB": -1.0}}, "over_the_lowest_form_eV": {"r²SCAN": 0.03}}, {"form": "D", "As": {"height_A": 0.32, "neighbours_A": {"Si": [2.36, 2.37, 2.41]}, "next_atom_beyond_those_A": 3.52, "Voronoi_volume_A3": 26.6, "from_the_nearest_Si_site_A": 0.06, "moment_muB": 0.01}, "emptiest_Si_site_before_it_was_emptied": {"height_A": 1.01, "neighbours_A": {"Si": [2.4, 2.42, 2.44, 2.48]}, "next_atom_beyond_those_A": 3.74, "Voronoi_volume_A3": 22.6}, "nearest_atom_to_that_site_now_A": 2.13, "As_to_that_A": 2.48, "levels": {"r²SCAN": {"highest_filled": {"eV": -0.13, "share_near_the_defect": 0.39}, "lowest_empty": {"eV": 0.67, "share_near_the_defect": 0.36}, "cell_moment_muB": 1.0}}, "over_the_lowest_form_eV": {"r²SCAN": 0.57}}, {"form": "E", "As": {"height_A": 0.37, "neighbours_A": {"Si": [2.41, 2.42, 2.47, 2.58]}, "next_atom_beyond_those_A": 3.48, "Voronoi_volume_A3": 22.2, "from_the_nearest_Si_site_A": 0.09, "moment_muB": 0.0}, "emptiest_Si_site_before_it_was_emptied": {"height_A": 1.99, "neighbours_A": {"Si": [2.33, 2.36, 2.38, 2.44]}, "next_atom_beyond_those_A": 3.49, "Voronoi_volume_A3": 21.1}, "nearest_atom_to_that_site_now_A": 1.86, "As_to_that_A": 4.53, "levels": {"r²SCAN": {"highest_filled": {"eV": 0.04, "share_near_the_defect": 0.46}, "lowest_empty": {"eV": 0.77, "share_near_the_defect": 0.36}, "cell_moment_muB": 1.0}}, "over_the_lowest_form_eV": {"r²SCAN": 1.49}}, {"form": "F", "As": {"height_A": 0.52, "neighbours_A": {"Si": [2.37, 2.48, 2.54, 2.67]}, "next_atom_beyond_those_A": 3.59, "Voronoi_volume_A3": 23.3, "from_the_nearest_Si_site_A": 0.24, "moment_muB": 0.06}, "emptiest_Si_site_before_it_was_emptied": {"height_A": 3.32, "neighbours_A": {"Si": [2.36, 2.36, 2.38, 2.39]}, "next_atom_beyond_those_A": 3.75, "Voronoi_volume_A3": 21.6}, "nearest_atom_to_that_site_now_A": 2.0, "As_to_that_A": 3.77, "levels": {"r²SCAN": {"highest_filled": {"eV": 0.16, "share_near_the_defect": 0.51}, "lowest_empty": {"eV": 0.59, "share_near_the_defect": 0.46}, "cell_moment_muB": 1.0}}, "over_the_lowest_form_eV": {"r²SCAN": 1.66}}], "main_hops": [{"hop": 1, "between_forms": ["B", "D"], "atoms_that_move_A": [["As", 2.54]], "As_at_the_top": {"height_A": 0.46, "neighbours_A": {"Si": [2.56, 2.61, 2.69]}, "next_atom_beyond_those_A": 3.21, "Voronoi_volume_A3": 24.8, "moment_muB": 0.16}, "levels": {"r²SCAN": {"highest_filled": {"eV": -0.16, "share_near_the_defect": 0.33}, "lowest_empty": {"eV": 0.13, "share_near_the_defect": 0.4}, "cell_moment_muB": 1.0}}, "top_over_its_two_ends_eV": {"r²SCAN": [2.45, 1.91]}, "top_over_the_lowest_form_eV": {"r²SCAN": 2.48}}, {"hop": 2, "between_forms": ["E", "F"], "atoms_that_move_A": [["Si", 2.0]], "Si_at_the_top": {"height_A": 2.74, "neighbours_A": {"Si": [2.47, 2.54, 2.54, 2.76]}, "next_atom_beyond_those_A": 3.11, "Voronoi_volume_A3": 22.1, "moment_muB": 0.01}, "levels": {"r²SCAN": {"highest_filled": {"eV": 0.01, "share_near_the_defect": 0.49}, "lowest_empty": {"eV": 0.36, "share_near_the_defect": 0.52}, "cell_moment_muB": 1.0}, "HSE06": {"highest_filled": {"eV": 0.1, "share_near_the_defect": 0.53}, "lowest_empty": {"eV": 0.66, "share_near_the_defect": 0.53}, "cell_moment_muB": 1.0}}, "top_over_its_two_ends_eV": {"r²SCAN": [1.14, 0.97]}, "top_over_the_lowest_form_eV": {"r²SCAN": 2.63}}], "lowest_route_along_[001]": "None was finished.", "lowest_route_along_[1-50]": {"hops_in_a_repeat": 64, "repeat_A": {"[001]": 0.0, "[1-50]": 13.88}, "highest_hop": 2, "migration_barrier_eV": {"r²SCAN": 2.63, "HSE06": 2.68, "DD-PBE0": 2.49, "PBEsol": 2.2}}}], "result": {"in the perfect crystal": {"migration_barrier_eV": {"r²SCAN": 1.14, "HSE06": 1.17, "DD-PBE0": 1.11, "PBEsol": 0.97}}, "along [1-50]": {"migration_barrier_eV": {"r²SCAN": 2.63, "HSE06": 2.68, "DD-PBE0": 2.49, "PBEsol": 2.2}}, "segregation_energy_eV_negative_if_bound": {"r²SCAN": -1.36, "HSE06": -1.43, "DD-PBE0": -1.33, "PBEsol": -1.17}, "easiest_top_over_the_lowest_state_in_the_perfect_crystal_eV": {"r²SCAN": 1.27, "HSE06": 1.25, "DD-PBE0": 1.16, "PBEsol": 1.03}, "easiest_direction_less_the_perfect_crystal_eV": {"r²SCAN": 1.49, "HSE06": 1.51, "DD-PBE0": 1.38, "PBEsol": 1.23}, "agreement": "The methods agree on the sign. In r²SCAN, HSE06, DD-PBE0 and PBEsol the migration barrier is higher along the boundary. They span 0.28 eV, or 19% of the largest.", "with_the_segregation_energy_counted": {"about": "That difference plus the segregation energy is the change in the activation energy of the flux that this defect carries, while it's dilute and in equilibrium with the perfect crystal. A strongly bound one soon fills its sites, and then gains less. Another defect may carry more.", "easiest_direction_less_the_perfect_crystal_eV": {"r²SCAN": 0.13, "HSE06": 0.07, "DD-PBE0": 0.05, "PBEsol": 0.06}, "agreement": "In r²SCAN, HSE06 and PBEsol that flux has a higher activation energy along the boundary. In DD-PBE0 the difference is within 0.05 eV of zero. They span 0.08 eV, or 62% of the largest."}, "log10_rates": {"about": "The common logarithm of (kT/h) exp(−E/kT), per second, with that migration barrier as E. The prefactor is assumed, and entropies and correlation are left out, so it may be off by a few powers of ten. It's for a defect that is already there.", "at_400_C": {"easiest direction": {"r²SCAN": -6.5, "HSE06": -6.9, "DD-PBE0": -5.5, "PBEsol": -3.3, "spread": 3.6}, "perfect crystal": {"r²SCAN": 4.6, "HSE06": 4.4, "DD-PBE0": 4.8, "PBEsol": 5.9, "spread": 1.5}}, "at_1000_C": {"easiest direction": {"r²SCAN": 3.0, "HSE06": 2.8, "DD-PBE0": 3.6, "PBEsol": 4.7, "spread": 1.9}, "perfect crystal": {"r²SCAN": 8.9, "HSE06": 8.8, "DD-PBE0": 9.0, "PBEsol": 9.6, "spread": 0.8}}}}, "structures": {"of": "As in place of Si, with one Si vacancy, at the boundary, relaxed in r²SCAN", "cell_A": [[10.8885, 0.0, 0.0], [5.4442, 13.8801, 0.0], [0.0, 0.0, 31.4618]], "boundary_at_z_A": 15.73, "symbols": "Si Si Si Si Si Si Si Si Si Si Si Si Si Si Si Si Si Si Si Si Si Si Si Si Si Si Si Si Si Si Si Si Si Si Si Si Si Si Si Si Si Si Si Si Si Si Si Si Si Si Si Si Si Si Si Si Si Si Si Si Si Si Si Si Si Si Si Si Si Si Si Si Si Si Si Si Si Si Si Si Si Si Si Si Si Si Si Si Si Si Si Si Si Si Si Si Si Si Si Si Si Si Si Si Si Si Si Si Si Si Si Si Si Si Si Si Si Si Si Si Si Si Si Si Si Si Si Si Si Si Si Si Si Si Si Si Si Si Si Si Si Si Si Si Si Si Si Si Si Si Si Si Si Si Si Si Si Si Si Si Si Si Si Si Si Si Si Si Si Si Si Si Si Si Si Si Si Si Si Si Si Si Si Si Si Si Si Si Si Si Si Si Si Si Si Si Si Si Si Si Si Si Si Si Si Si Si Si Si Si Si Si Si Si Si Si Si Si Si Si Si Si Si Si Si Si Si Si Si Si As", "lowest_form_A": [[5.05, 6.43, 0.22], [0.36, 10.15, 0.28], [4.03, 8.54, 0.52], [3.3, 4.96, 0.94], [0.46, 2.3, 1.01], [1.53, 6.3, 1.74], [2.56, 12.92, 1.99], [0.16, 5.98, 29.47], [1.19, 13.24, 29.72], [2.26, 9.24, 30.45], [4.87, 11.9, 30.52], [4.14, 1.6, 30.94], [2.37, 3.21, 31.18], [3.12, 13.37, 31.24], [10.49, 6.43, 0.22], [5.8, 10.15, 0.28], [9.47, 8.54, 0.52], [8.74, 4.96, 0.94], [5.91, 2.3, 1.01], [6.97, 6.3, 1.74], [8.01, 12.92, 1.99], [5.6, 5.98, 29.47], [6.64, 13.24, 29.72], [7.7, 9.24, 30.45], [10.32, 11.9, 30.52], [9.58, 1.6, 30.94], [7.81, 3.21, 31.18], [8.56, 13.37, 31.24], [0.86, 11.2, 2.32], [4.54, 3.7, 2.42], [2.96, 8.02, 2.62], [1.58, 1.04, 2.76], [4.43, 12.28, 3.33], [0.36, 5.31, 3.5], [1.78, 9.67, 3.84], [3.05, 2.58, 3.86], [4.37, 6.98, 4.32], [0.25, 0.06, 4.42], [3.15, 11.19, 4.99], [1.75, 4.22, 5.01], [0.34, 8.58, 5.38], [4.35, 1.6, 5.56], [1.7, 12.82, 5.96], [3.07, 5.9, 5.99], [0.33, 3.2, 6.6], [4.48, 10.14, 6.58], [1.68, 7.5, 7.02], [3.0, 0.51, 7.14], [4.41, 4.83, 7.6], [0.36, 11.78, 7.62], [3.08, 9.07, 8.13], [1.66, 2.11, 8.23], [0.31, 6.46, 8.64], [4.38, 13.34, 8.75], [1.76, 10.71, 9.17], [3.06, 3.74, 9.21], [0.27, 1.07, 9.85], [4.41, 8.01, 9.78], [1.63, 5.34, 10.2], [3.03, 12.27, 10.39], [4.48, 2.72, 10.81], [0.42, 9.66, 10.76], [2.95, 6.9, 11.31], [1.6, 13.86, 11.48], [0.3, 4.37, 11.89], [4.5, 11.15, 11.88], [3.06, 1.6, 12.27], [1.7, 8.56, 12.4], [4.29, 5.93, 12.96], [0.17, 12.85, 13.14], [1.82, 3.26, 13.3], [3.57, 9.64, 13.41], [5.27, 7.92, 13.74], [3.24, 4.63, 14.66], [0.57, 2.0, 14.78], [1.29, 12.34, 15.2], [3.06, 10.7, 15.42], [2.26, 0.49, 15.48], [0.43, 7.45, 15.94], [5.32, 3.66, 15.64], [1.48, 5.34, 16.23], [2.16, 8.94, 16.66], [4.98, 11.58, 16.72], [3.94, 7.62, 17.46], [2.93, 0.97, 17.65], [4.71, 2.65, 17.77], [0.92, 10.21, 18.13], [2.53, 5.87, 18.31], [3.89, 12.85, 18.45], [1.07, 1.61, 19.01], [5.1, 8.59, 19.22], [3.77, 4.19, 19.39], [2.42, 11.32, 19.57], [1.11, 6.9, 20.0], [5.22, 13.84, 20.11], [2.38, 2.72, 20.63], [3.7, 9.67, 20.71], [5.13, 5.29, 21.03], [1.09, 12.3, 21.25], [3.77, 1.08, 21.65], [2.39, 7.99, 21.68], [5.12, 10.7, 22.29], [1.01, 3.76, 22.24], [3.78, 6.38, 22.69], [2.42, 13.4, 22.81], [1.03, 9.05, 23.28], [5.09, 2.12, 23.32], [2.37, 4.84, 23.82], [3.75, 11.79, 23.88], [5.14, 7.43, 24.32], [1.05, 0.56, 24.43], [3.68, 3.2, 24.87], [2.39, 10.14, 24.88], [5.1, 12.85, 25.48], [1.03, 5.88, 25.49], [3.8, 8.54, 25.9], [2.39, 1.64, 26.08], [0.97, 11.17, 26.47], [5.02, 4.24, 26.46], [2.48, 7.0, 27.03], [3.8, 0.05, 27.15], [5.12, 9.52, 27.6], [0.94, 2.73, 27.62], [2.36, 12.25, 27.97], [3.74, 5.34, 28.13], [1.14, 7.98, 28.7], [5.21, 1.09, 28.84], [3.62, 10.64, 29.04], [1.86, 4.25, 29.15], [6.3, 11.19, 2.32], [9.99, 3.7, 2.42], [8.4, 8.02, 2.62], [7.02, 1.04, 2.76], [9.87, 12.28, 3.33], [5.81, 5.31, 3.5], [7.22, 9.67, 3.85], [8.49, 2.58, 3.86], [9.81, 6.98, 4.31], [5.68, 0.06, 4.43], [8.59, 11.19, 5.0], [7.2, 4.22, 5.0], [5.78, 8.57, 5.4], [9.82, 1.6, 5.56], [7.13, 12.82, 5.97], [8.51, 5.89, 5.98], [5.78, 3.19, 6.58], [9.93, 10.13, 6.58], [7.12, 7.47, 7.04], [8.47, 0.5, 7.12], [9.86, 4.84, 7.6], [5.8, 11.78, 7.63], [8.53, 9.05, 8.13], [7.13, 2.1, 8.18], [5.75, 6.42, 8.68], [9.85, 13.34, 8.73], [7.2, 10.69, 9.15], [8.48, 3.75, 9.2], [5.78, 1.06, 9.79], [9.86, 8.02, 9.8], [7.08, 5.3, 10.28], [8.5, 12.25, 10.35], [9.78, 2.73, 10.88], [5.87, 9.64, 10.74], [8.41, 6.88, 11.34], [7.09, 13.83, 11.42], [5.78, 4.32, 12.02], [9.92, 11.17, 11.91], [8.34, 1.68, 12.47], [7.14, 8.55, 12.41], [9.75, 5.91, 12.99], [5.71, 12.76, 13.08], [9.02, 9.63, 13.42], [10.72, 7.92, 13.74], [9.77, 0.6, 13.96], [8.67, 4.71, 14.77], [7.04, 3.23, 13.81], [6.74, 12.25, 15.19], [8.55, 10.69, 15.44], [7.96, 0.46, 15.47], [5.86, 7.5, 15.94], [10.56, 3.77, 16.02], [6.89, 5.41, 16.25], [7.62, 8.94, 16.67], [10.44, 11.61, 16.74], [9.39, 7.58, 17.46], [8.38, 1.0, 17.69], [10.08, 2.71, 18.04], [6.36, 10.2, 18.14], [7.95, 5.88, 18.35], [9.32, 12.86, 18.46], [6.49, 1.6, 18.99], [10.55, 8.59, 19.2], [9.13, 4.23, 19.55], [7.85, 11.32, 19.57], [6.54, 6.92, 20.03], [10.66, 13.84, 20.11], [7.75, 2.7, 20.67], [9.15, 9.67, 20.7], [10.57, 5.32, 21.08], [6.53, 12.29, 21.25], [9.21, 1.08, 21.64], [7.83, 8.0, 21.69], [10.56, 10.7, 22.28], [6.41, 3.75, 22.27], [9.22, 6.4, 22.72], [7.87, 13.4, 22.81], [6.48, 9.05, 23.29], [10.55, 2.13, 23.29], [7.81, 4.83, 23.82], [9.2, 11.79, 23.88], [10.58, 7.44, 24.35], [6.5, 0.56, 24.44], [9.14, 3.2, 24.85], [7.84, 10.14, 24.88], [10.55, 12.85, 25.48], [6.48, 5.87, 25.49], [9.24, 8.54, 25.91], [7.84, 1.64, 26.07], [6.41, 11.17, 26.47], [10.46, 4.25, 26.46], [7.92, 7.0, 27.03], [9.25, 0.05, 27.15], [10.56, 9.52, 27.6], [6.39, 2.73, 27.61], [7.8, 12.25, 27.97], [9.18, 5.34, 28.13], [6.59, 7.98, 28.7], [10.66, 1.09, 28.84], [9.07, 10.64, 29.04], [7.31, 4.26, 29.14], [4.29, 0.8, 14.12]], "top_of_the_easiest_route_A": [[5.05, 6.43, 0.22], [0.36, 10.15, 0.28], [4.03, 8.54, 0.52], [3.3, 4.96, 0.94], [0.46, 2.3, 1.01], [1.53, 6.3, 1.74], [2.56, 12.92, 1.99], [0.16, 5.98, 29.47], [1.19, 13.24, 29.72], [2.26, 9.24, 30.45], [4.87, 11.9, 30.52], [4.14, 1.6, 30.94], [2.37, 3.21, 31.18], [3.12, 13.37, 31.24], [10.49, 6.43, 0.22], [5.8, 10.15, 0.28], [9.47, 8.54, 0.52], [8.74, 4.96, 0.94], [5.91, 2.3, 1.01], [6.97, 6.3, 1.74], [8.01, 12.92, 1.99], [5.6, 5.98, 29.47], [6.64, 13.24, 29.72], [7.7, 9.24, 30.45], [10.32, 11.9, 30.52], [9.58, 1.6, 30.94], [7.81, 3.21, 31.18], [8.56, 13.37, 31.24], [0.86, 11.19, 2.32], [4.54, 3.69, 2.42], [2.95, 8.03, 2.62], [1.58, 1.04, 2.75], [4.42, 12.27, 3.34], [0.36, 5.31, 3.5], [1.77, 9.66, 3.84], [3.05, 2.57, 3.85], [4.36, 6.98, 4.3], [0.25, 0.05, 4.42], [3.14, 11.17, 5.01], [1.75, 4.22, 4.99], [0.33, 8.57, 5.38], [4.37, 1.6, 5.54], [1.68, 12.76, 6.02], [3.06, 5.9, 5.97], [0.33, 3.18, 6.57], [4.46, 10.11, 6.61], [1.67, 7.49, 7.02], [3.04, 0.5, 7.11], [4.41, 4.84, 7.57], [0.36, 11.69, 7.73], [3.06, 9.03, 8.18], [1.69, 2.1, 8.17], [0.3, 6.44, 8.64], [4.38, 13.29, 8.74], [1.72, 10.55, 9.36], [3.06, 3.76, 9.17], [0.34, 1.01, 9.75], [4.3, 8.0, 9.91], [1.66, 5.37, 10.21], [3.05, 12.2, 10.41], [4.48, 2.72, 10.73], [0.28, 9.46, 11.0], [2.76, 6.96, 11.55], [1.66, 13.85, 11.43], [0.33, 4.33, 11.82], [4.48, 11.12, 11.96], [3.09, 1.63, 12.22], [0.61, 7.92, 12.99], [4.3, 5.93, 12.99], [0.24, 12.81, 13.09], [1.85, 3.26, 13.28], [3.46, 9.49, 13.35], [5.28, 7.94, 13.74], [4.3, 0.68, 13.98], [3.24, 4.64, 14.7], [0.6, 2.03, 14.78], [1.32, 12.35, 15.19], [2.37, 0.58, 15.49], [0.63, 7.61, 15.51], [5.15, 3.77, 16.0], [1.48, 5.45, 16.15], [2.24, 8.98, 16.61], [5.11, 11.71, 16.8], [3.99, 7.63, 17.43], [2.93, 1.01, 17.71], [4.63, 2.73, 18.02], [0.96, 10.22, 18.09], [2.51, 5.93, 18.28], [3.9, 12.91, 18.49], [1.05, 1.65, 19.02], [5.13, 8.62, 19.2], [3.68, 4.27, 19.52], [2.43, 11.34, 19.55], [1.11, 6.93, 19.98], [5.23, 13.88, 20.14], [2.32, 2.75, 20.68], [3.72, 9.69, 20.7], [5.14, 5.35, 21.05], [1.1, 12.31, 21.24], [3.77, 1.1, 21.65], [2.39, 8.01, 21.66], [5.13, 10.72, 22.28], [0.98, 3.78, 22.28], [3.79, 6.42, 22.7], [2.43, 13.42, 22.81], [1.04, 9.06, 23.28], [5.1, 2.14, 23.32], [2.38, 4.86, 23.82], [3.76, 11.81, 23.88], [5.15, 7.46, 24.33], [1.05, 0.57, 24.44], [3.69, 3.21, 24.87], [2.4, 10.15, 24.88], [5.11, 12.86, 25.48], [1.04, 5.89, 25.49], [3.8, 8.56, 25.9], [2.4, 1.65, 26.08], [0.97, 11.18, 26.46], [5.02, 4.26, 26.46], [2.48, 7.01, 27.03], [3.81, 0.05, 27.14], [5.12, 9.52, 27.6], [0.94, 2.74, 27.62], [2.36, 12.26, 27.97], [3.74, 5.35, 28.13], [1.14, 7.98, 28.7], [5.21, 1.09, 28.84], [3.62, 10.64, 29.04], [1.86, 4.26, 29.15], [6.3, 11.19, 2.32], [9.99, 3.69, 2.42], [8.4, 8.03, 2.62], [7.02, 1.03, 2.77], [9.87, 12.28, 3.33], [5.81, 5.31, 3.49], [7.22, 9.67, 3.86], [8.49, 2.57, 3.86], [9.79, 6.98, 4.32], [5.7, 0.03, 4.46], [8.6, 11.18, 4.99], [7.2, 4.22, 4.99], [5.76, 8.57, 5.39], [9.81, 1.58, 5.55], [7.14, 12.81, 5.96], [8.49, 5.9, 5.99], [5.78, 3.19, 6.57], [9.92, 10.12, 6.59], [7.07, 7.48, 7.04], [8.47, 0.48, 7.12], [9.86, 4.84, 7.57], [5.8, 11.76, 7.61], [8.49, 9.06, 8.11], [7.14, 2.09, 8.16], [5.68, 6.46, 8.69], [9.84, 13.32, 8.72], [7.18, 10.68, 9.17], [8.49, 3.75, 9.15], [5.79, 1.04, 9.76], [9.79, 7.99, 9.76], [7.07, 5.33, 10.19], [8.47, 12.26, 10.34], [9.92, 2.7, 10.71], [5.83, 9.63, 10.77], [8.39, 6.88, 11.29], [7.08, 13.84, 11.43], [5.75, 4.38, 11.87], [9.89, 11.2, 11.89], [8.54, 1.66, 12.23], [7.14, 8.53, 12.4], [9.91, 6.02, 12.84], [5.68, 12.8, 13.12], [7.32, 3.33, 13.28], [8.97, 9.68, 13.37], [9.73, 0.68, 13.98], [8.74, 4.78, 14.63], [6.09, 2.03, 14.76], [6.81, 12.35, 15.19], [8.56, 10.71, 15.42], [7.82, 0.56, 15.49], [5.89, 7.49, 15.92], [10.58, 3.83, 15.97], [6.93, 5.39, 16.19], [7.64, 8.95, 16.64], [10.46, 11.61, 16.72], [9.49, 7.63, 17.23], [8.38, 1.03, 17.7], [10.08, 2.76, 18.0], [6.41, 10.22, 18.14], [8.04, 5.93, 18.25], [9.36, 12.88, 18.45], [6.5, 1.65, 19.04], [10.57, 8.58, 19.09], [9.14, 4.27, 19.53], [7.89, 11.35, 19.57], [6.59, 6.94, 19.97], [10.68, 13.86, 20.12], [7.77, 2.75, 20.69], [9.18, 9.66, 20.64], [10.58, 5.34, 21.07], [6.55, 12.32, 21.25], [9.22, 1.11, 21.67], [7.85, 8.01, 21.65], [10.58, 10.7, 22.25], [6.42, 3.79, 22.27], [9.23, 6.42, 22.71], [7.88, 13.42, 22.81], [6.49, 9.07, 23.27], [10.54, 2.15, 23.33], [7.81, 4.86, 23.83], [9.21, 11.79, 23.85], [10.59, 7.46, 24.34], [6.5, 0.57, 24.43], [9.13, 3.22, 24.87], [7.84, 10.15, 24.87], [10.55, 12.85, 25.47], [6.48, 5.89, 25.49], [9.25, 8.56, 25.91], [7.84, 1.65, 26.08], [6.42, 11.18, 26.46], [10.47, 4.26, 26.47], [7.92, 7.01, 27.04], [9.25, 0.06, 27.15], [10.57, 9.53, 27.6], [6.39, 2.74, 27.61], [7.81, 12.26, 27.96], [9.18, 5.35, 28.13], [6.59, 7.98, 28.7], [10.66, 1.09, 28.84], [9.07, 10.64, 29.04], [7.31, 4.26, 29.15], [3.21, 10.76, 15.37]]}, "notes_on_the_results": {"doubts": ["The migration barrier in the easiest direction may be too high, as a route that might be lower wasn't finished."]}, "run_times": ["search for forms and paths on the learned potential PET-MAD, 2 runs (231 atoms): 39 to 7,566 s each on 16 vCPUs (AMD EPYC, Intel Xeon).", "r²SCAN relaxations of forms, paths and saddles in the DFT code, 109 runs (215 to 231 atoms): 312 to 19,966 s each on 16 vCPUs (AMD EPYC, AMD EPYC 9755, Intel Xeon).", "search for forms and paths on the learned potential PET-MAD, 16 runs (215 to 231 atoms): 4 to 767 s each on 8 vCPUs (AMD EPYC, Intel Xeon).", "r²SCAN single point, with a search for lower electronic states, in the DFT code, 8 runs (231 atoms): 30 to 59 s each on one H100.", "HSE06 stresses of the perfect crystal, for its lattice, in the DFT code (2 atoms): 7 s on 16 vCPUs (AMD EPYC).", "HSE06 single point, with a search for lower electronic states, in the DFT code, 5 runs (216 to 232 atoms): 27 to 63 s each on one H100.", "r²SCAN electronic permittivity of the perfect crystal (2 atoms): 3 s on 16 vCPUs (AMD EPYC).", "DD-PBE0 stresses of the perfect crystal, for its lattice, in the DFT code (2 atoms): 12 s on 16 vCPUs (AMD EPYC).", "DD-PBE0 single point, with a search for lower electronic states, in the DFT code, 3 runs (231 atoms): 41 to 62 s each on one H100.", "PBEsol stresses of the perfect crystal, for its lattice, in the DFT code (2 atoms): 3 s on 16 vCPUs (AMD EPYC).", "PBEsol single point, with a search for lower electronic states, in the DFT code, 7 runs (215 to 232 atoms): 182 to 1,184 s each on 8 vCPUs (AMD EPYC, Intel Xeon).", "r²SCAN single point, with a search for lower electronic states, in the DFT code, 7 runs (215 to 232 atoms): 18 to 43 s each on one H200.", "DD-PBE0 single point, with a search for lower electronic states, in the DFT code, 5 runs (215 to 232 atoms): 28 to 39 s each on one H200.", "r²SCAN band edges of the perfect crystal (2 atoms): 3 s on 16 vCPUs (AMD EPYC).", "HSE06 band edges of the perfect crystal (2 atoms): 5 s on 16 vCPUs (AMD EPYC).", "DD-PBE0 band edges of the perfect crystal (2 atoms): 5 s on 16 vCPUs (AMD EPYC).", "PBEsol band edges of the perfect crystal (2 atoms): 3 s on 16 vCPUs (AMD EPYC).", "HSE06 single point, with a search for lower electronic states, in the DFT code, 3 runs (215 atoms): 27 to 51 s each on one H200.", "PBEsol single point, with a search for lower electronic states, in the DFT code, in which at least one calculation stopped for want of memory (215 atoms): 534 s on 8 vCPUs (AMD EPYC).", "PBEsol single point, with a search for lower electronic states, in the DFT code (215 atoms): 275 s on 16 vCPUs (AMD EPYC).", "r²SCAN single point, with a search for lower electronic states, in the DFT code (216 atoms): 206 s on 16 vCPUs (AMD EPYC)."]}